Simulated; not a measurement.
{"series": "added HX (0.9 per nm²), on a rearranged form of amorphous Al₂O₃ with OH", "what_changes": "the halogen X", "about": "These values are gathered from the members' own records, and the series may have further members that aren't given here. A pair of members is compared in the methods that have both. The methods disagree on it if two put it in opposite orders, each by more than any stated margin, and it's otherwise too close to tell if one is within that margin. Signs are counted likewise. A percentage is null where the mean size is within the margin. Agreement between methods doesn't show that they're right.", "quantities": [{"quantity": "the mean energy of HX(g) → HX(surface, split or whole), in eV", "methods_and_checks": ["r²SCAN+rVV10, on the lowest structures that a search on learned potentials and DFT's relaxations found. A mean or a change counts from the starting surface. RPBE, rev-vdW-DF2 and HSE06 are single points on the r²SCAN+rVV10 structures and lattice, and of those only rev-vdW-DF2 has dispersion. The cell keeps the untreated lattice, so a modified layer can be strained. Energies have no zero-point, thermal or spin–orbit terms, and none is a barrier. These values haven't been checked against measurements. The starting surface is a rearranged form, which a search with nothing added found below the surface as it was first made."], "members": [{"member": "F", "note": "Back bonds broken in the cell: 1. Added atoms that lie beneath a neighbour, other than H on N, O or a halogen: 0. Still whole: 0 of the 1 HF.", "r²SCAN+rVV10": -1.93, "RPBE": -1.4, "rev-vdW-DF2": -1.75, "HSE06": -1.76}, {"member": "Cl", "note": "Back bonds broken in the cell: 1. Added atoms that lie beneath a neighbour, other than H on N, O or a halogen: 0. Still whole: 0 of the 1 HCl.", "r²SCAN+rVV10": -1.72, "RPBE": -1.13, "rev-vdW-DF2": -1.52, "HSE06": -1.54}], "agreement": {"margin": 0.03, "all methods": {"on_each_member's_sign": {"agree": 2, "disagree": 0}, "on_each_pair's_order": {"agree": 1, "disagree": 0}}, "RPBE against r²SCAN+rVV10": {"on_each_member's_sign": {"agree": 2, "disagree": 0}, "on_each_pair's_order": {"agree": 1, "disagree": 0}, "mean_difference": 0.56, "mean_absolute_difference_as_percent_of_the_mean_size": 30.7, "mean_absolute_difference_in_changes_between_members_as_percent_of_their_mean_size": 28.6}, "rev-vdW-DF2 against r²SCAN+rVV10": {"on_each_member's_sign": {"agree": 2, "disagree": 0}, "on_each_pair's_order": {"agree": 1, "disagree": 0}, "mean_difference": 0.19, "mean_absolute_difference_as_percent_of_the_mean_size": 10.4, "mean_absolute_difference_in_changes_between_members_as_percent_of_their_mean_size": 9.5}, "HSE06 against r²SCAN+rVV10": {"on_each_member's_sign": {"agree": 2, "disagree": 0}, "on_each_pair's_order": {"agree": 1, "disagree": 0}, "mean_difference": 0.175, "mean_absolute_difference_as_percent_of_the_mean_size": 9.6, "mean_absolute_difference_in_changes_between_members_as_percent_of_their_mean_size": 4.8}}}, {"quantity": "the rise of the vacuum level over the slab's inside, in eV", "methods_and_checks": ["r²SCAN+rVV10, on the lowest structures that a search on learned potentials and DFT's relaxations found. A mean or a change counts from the starting surface. RPBE, rev-vdW-DF2 and HSE06 are single points on the r²SCAN+rVV10 structures and lattice, and of those only rev-vdW-DF2 has dispersion. The cell keeps the untreated lattice, so a modified layer can be strained. Energies have no zero-point, thermal or spin–orbit terms, and none is a barrier. These values haven't been checked against measurements. The starting surface is a rearranged form, which a search with nothing added found below the surface as it was first made. A rebuilt layer's shift of levels depends on the structure that its search ended in, which all the methods share. In 76 such layers a second search moved it by a mean 22% (0.24 eV) in r²SCAN+rVV10, and by up to 2 eV, with a change of sign. It moved 78 plain overlayers' shifts by a mean 4%, and seven of those by 0.05 to 0.5 eV."], "members": [{"member": "F", "r²SCAN+rVV10": 0.08, "RPBE": 0.08, "rev-vdW-DF2": 0.06, "HSE06": 0.09}, {"member": "Cl", "r²SCAN+rVV10": 0.17, "RPBE": 0.18, "rev-vdW-DF2": 0.16, "HSE06": 0.18}], "agreement": {"margin": 0.03, "all methods": {"on_each_member's_sign": {"agree": 2, "disagree": 0}, "on_each_pair's_order": {"agree": 1, "disagree": 0}}, "RPBE against r²SCAN+rVV10": {"on_each_member's_sign": {"agree": 2, "disagree": 0}, "on_each_pair's_order": {"agree": 1, "disagree": 0}, "mean_difference": 0.005, "mean_absolute_difference_as_percent_of_the_mean_size": 4.0, "mean_absolute_difference_in_changes_between_members_as_percent_of_their_mean_size": 11.1}, "rev-vdW-DF2 against r²SCAN+rVV10": {"on_each_member's_sign": {"agree": 2, "disagree": 0}, "on_each_pair's_order": {"agree": 1, "disagree": 0}, "mean_difference": -0.015, "mean_absolute_difference_as_percent_of_the_mean_size": 12.0, "mean_absolute_difference_in_changes_between_members_as_percent_of_their_mean_size": 11.1}, "HSE06 against r²SCAN+rVV10": {"on_each_member's_sign": {"agree": 2, "disagree": 0}, "on_each_pair's_order": {"agree": 1, "disagree": 0}, "mean_difference": 0.01, "mean_absolute_difference_as_percent_of_the_mean_size": 8.0, "mean_absolute_difference_in_changes_between_members_as_percent_of_their_mean_size": 0.0}}}, {"quantity": "the energy to take off H₂O(g), in eV", "methods_and_checks": ["r²SCAN+rVV10. Each value is one local removal from the lowest structure that a search found, with ligands from within 5 Å. What stays behind was only relaxed, so a value is an upper bound, and can jump by several eV between members with the atom that was within reach and how well its hole heals. All the methods share those structures, so their agreement doesn't make such a jump a trend in etching. None has been checked against a measurement. RPBE, rev-vdW-DF2 and HSE06 are single points on the r²SCAN+rVV10 structures and lattice, and of those only rev-vdW-DF2 has dispersion. The cell keeps the untreated lattice, so a modified layer can be strained. Energies have no zero-point, thermal or spin–orbit terms, and none is a barrier."], "members": [{"member": "F", "note": "Bonds cut: 1 Al–O. It had 2 of its 2 ligands already.", "r²SCAN+rVV10": 1.26, "RPBE": 0.56, "rev-vdW-DF2": 1.11, "HSE06": 0.93}, {"member": "Cl", "note": "Bonds cut: 1 Al–O. It had 2 of its 2 ligands already.", "r²SCAN+rVV10": 1.27, "RPBE": 0.57, "rev-vdW-DF2": 1.12, "HSE06": 0.94}], "agreement": {"margin": 0.03, "all methods": {"on_each_member's_sign": {"agree": 2, "disagree": 0}, "on_each_pair's_order": {"agree": 0, "disagree": 0, "too_close_to_tell": 1}}, "RPBE against r²SCAN+rVV10": {"on_each_member's_sign": {"agree": 2, "disagree": 0}, "on_each_pair's_order": {"agree": 0, "disagree": 0, "too_close_to_tell": 1}, "mean_difference": -0.7, "mean_absolute_difference_as_percent_of_the_mean_size": 55.3, "mean_absolute_difference_in_changes_between_members_as_percent_of_their_mean_size": null}, "rev-vdW-DF2 against r²SCAN+rVV10": {"on_each_member's_sign": {"agree": 2, "disagree": 0}, "on_each_pair's_order": {"agree": 0, "disagree": 0, "too_close_to_tell": 1}, "mean_difference": -0.15, "mean_absolute_difference_as_percent_of_the_mean_size": 11.9, "mean_absolute_difference_in_changes_between_members_as_percent_of_their_mean_size": null}, "HSE06 against r²SCAN+rVV10": {"on_each_member's_sign": {"agree": 2, "disagree": 0}, "on_each_pair's_order": {"agree": 0, "disagree": 0, "too_close_to_tell": 1}, "mean_difference": -0.33, "mean_absolute_difference_as_percent_of_the_mean_size": 26.1, "mean_absolute_difference_in_changes_between_members_as_percent_of_their_mean_size": null}}}]}